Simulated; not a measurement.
{"title": "Ordered monolayers of R–PO(OH)₂ (R = 1H,1H,2H,2H-perfluorodecyl) on bare Pt(111)", "method": "Plane-wave PAW DFT in VASP 6.6.1, at 0 K with no vibrations. rev-vdW-DF2 relaxed the structures, and r²SCAN+rVV10, optB88-vdW and BEEF-vdW are single points on those. The three vdW-DFs use VASP's recommended PAW datasets at 500 eV, and r²SCAN+rVV10 harder ones at 600 eV. The single points have real-space projectors, a dipole correction and on a metal a finer mesh of k-points than the relaxations. Smearing is Gaussian, of 0.15 eV on a metal and otherwise 0.03, and energies are extrapolated to none. At each density, rigid molecules with extended chains were packed from random starts, the learned potential PET-MAD-S with D3 relaxed and varied the best of those, and DFT relaxed the lowest few. The free molecule is the lowest of up to four conformers, with its chain extended. A second search on the potential began from the lowest arrangements of the heads and their protons that it had found with ethyl tails.", "known_errors": "This kind of calculation missed our marks against measured monolayers, each of which was compared at its measured density, or else at the one with the lowest energy per molecule. For 33 layers the change of work function was off by 0.5 to 0.6 eV (69 to 87%, by the functional), mostly too negative, which is about as poor as guessing one value. Only 8 of those were measured from a clean face, and there rev-vdW-DF2 was off by 0.4 eV (56%). The tilts of 22 were off by 23° (109%), mostly too large. The thicknesses of 13 were off by 18%, and the densities of 18 by 19%, both mostly too small. The energies are unchecked. A second, harder search of 55 random layers found a packing over 0.1 eV lower for 3 of them, by up to 0.3 eV (16%). It moved their changes of work function, which depend strongly on the packing, by about 0.14 eV (12%) on average, and by up to 1.6 eV. Finer k-points moved 16 layers' energies by at most 0.02 eV (0.3% on average). The layer is a perfect crystal with at most three molecules in its cell, on a flat face. So small a cell can space the heads unevenly, which overstates a layer's crowding. A real layer has disordered chains, domains and pinholes, and may rebuild the face, as thiolates do on Cu, Ag and Au by binding adatoms. The search started from the stated form of the head, with acidic protons free to move, so another form may be lower. No barrier to forming the layer, or to its falling apart, was calculated. The energies leave out the entropy that a gas loses on binding, and any solvent, so they don't by themselves say which density forms. ", "face": {"name": "bare Pt(111)", "made": "The slab was cut from the bulk crystal, with 4 atomic layers. The lowest 2 are held at the bulk's places. It keeps the lattice constants of r²SCAN+rVV10, and was relaxed again in each layer's own cell."}, "molecule": {"formula": "C₁₀H₆F₁₇O₃P", "smiles": "OP(=O)(O)CCC(F)(F)C(F)(F)C(F)(F)C(F)(F)C(F)(F)C(F)(F)C(F)(F)C(F)(F)F", "R": "1H,1H,2H,2H-perfluorodecyl"}, "equation": "R–PO(OH)₂ → RPO₃H* + ½ H₂", "notation": "* marks what is on the face, and a negative energy is downhill from the clean face and the gas. A tilt is from the face's normal, and the thickness runs from the clean face's highest atom to each molecule's highest, both other than H, and is averaged over the cell's molecules. The change of work function is that of the vacuum level over the face, against that under the slab.", "layers": [{"molecules_per_nm²": 3.75, "area_per_molecule_Å²": 26.7, "molecules_in_the_cell": 1, "k_points": "8×9", "energy_of_the_equation_per_molecule_eV": {"rev-vdW-DF2": -1.37, "r²SCAN+rVV10": -1.85, "optB88-vdW": -2.04, "BEEF-vdW": -1.04}, "energy_per_area_in_rev-vdW-DF2_eV_per_nm²": -5.2, "change_of_work_function_eV": {"rev-vdW-DF2": 0.01, "r²SCAN+rVV10": 0.07, "optB88-vdW": 0.06, "BEEF-vdW": 0.21}, "work_function_of_the_clean_slab_eV": {"rev-vdW-DF2": 5.99, "r²SCAN+rVV10": 5.84, "optB88-vdW": 6.0, "BEEF-vdW": 5.92}, "tilt_of_each_tail_degrees": [30], "thickness_Å": 15.4, "gauche_bonds_within_the_cell's_tails": 0, "each_molecule's_bonds_to_the_face_Å": ["O–Pt 2.14, O–Pt 2.18"], "packings_relaxed_with_the_potential": 228, "DFT's_other_packings_above_it_eV_per_molecule": [0.01, 0.14]}, {"molecules_per_nm²": 3.0, "area_per_molecule_Å²": 33.4, "molecules_in_the_cell": 1, "k_points": "6×9", "energy_of_the_equation_per_molecule_eV": {"rev-vdW-DF2": -1.45, "r²SCAN+rVV10": -1.91, "optB88-vdW": -2.05, "BEEF-vdW": -1.12}, "energy_per_area_in_rev-vdW-DF2_eV_per_nm²": -4.3, "change_of_work_function_eV": {"rev-vdW-DF2": -0.15, "r²SCAN+rVV10": -0.11, "optB88-vdW": -0.1, "BEEF-vdW": 0.02}, "work_function_of_the_clean_slab_eV": {"rev-vdW-DF2": 5.98, "r²SCAN+rVV10": 5.84, "optB88-vdW": 5.99, "BEEF-vdW": 5.92}, "tilt_of_each_tail_degrees": [47], "thickness_Å": 13.3, "gauche_bonds_within_the_cell's_tails": 0, "each_molecule's_bonds_to_the_face_Å": ["O–Pt 2.14, O–Pt 2.19"], "packings_relaxed_with_the_potential": 239, "DFT's_other_packings_above_it_eV_per_molecule": [0.19, 0.24]}, {"molecules_per_nm²": 2.5, "area_per_molecule_Å²": 40.0, "molecules_in_the_cell": 1, "k_points": "5×9", "energy_of_the_equation_per_molecule_eV": {"rev-vdW-DF2": -1.38, "r²SCAN+rVV10": -1.81, "optB88-vdW": -1.94, "BEEF-vdW": -1.05}, "energy_per_area_in_rev-vdW-DF2_eV_per_nm²": -3.4, "change_of_work_function_eV": {"rev-vdW-DF2": -0.13, "r²SCAN+rVV10": -0.09, "optB88-vdW": -0.11, "BEEF-vdW": 0.02}, "work_function_of_the_clean_slab_eV": {"rev-vdW-DF2": 5.97, "r²SCAN+rVV10": 5.83, "optB88-vdW": 5.99, "BEEF-vdW": 5.91}, "tilt_of_each_tail_degrees": [55], "thickness_Å": 11.8, "gauche_bonds_within_the_cell's_tails": 0, "each_molecule's_bonds_to_the_face_Å": ["O–Pt 2.12, O–Pt 2.17"], "packings_relaxed_with_the_potential": 239, "DFT's_other_packings_above_it_eV_per_molecule": [0.28, 0.28]}], "between_the_densities": {"molecules_per_nm²_with_the_lowest_energy_per_molecule": {"rev-vdW-DF2": 3.0, "r²SCAN+rVV10": 3.0, "optB88-vdW": 3.0, "BEEF-vdW": 3.0}, "one_density_is_within_0.05_eV_of_the_lowest_in_every_method": true, "energy_of_each_added_molecule_eV": {"from 2.50 to 3.00 per nm²": {"rev-vdW-DF2": -1.8, "r²SCAN+rVV10": -2.4, "optB88-vdW": -2.6, "BEEF-vdW": -1.5}, "from 3.00 to 3.75 per nm²": {"rev-vdW-DF2": -1.1, "r²SCAN+rVV10": -1.6, "optB88-vdW": -2.0, "BEEF-vdW": -0.7}}, "note": "An added molecule's energy is a small difference between two layers, which magnifies their errors several times."}, "structure_of_one_layer": {"molecules_per_nm²": 3.0, "cell_Å": [[-6.939, 2.404, 0.0], [0.0, -4.807, 0.0], [0.0, 0.0, 42.0]], "atoms_Å": ["Pt -1.39 -0.80 1.00 held", "Pt 0.00 -1.60 3.27 held", "Pt -5.53 0.01 5.56", "Pt -4.11 -0.84 7.90", "Pt -2.78 -3.21 1.00 held", "Pt -1.39 -4.01 3.27 held", "Pt 0.02 -0.02 5.53", "Pt -5.54 1.58 7.90", "Pt -5.55 1.60 1.00 held", "Pt -4.16 0.80 3.27 held", "Pt -2.78 -0.01 5.53", "Pt -1.36 -0.83 7.80", "Pt 0.00 -3.21 1.00 held", "Pt -5.55 -1.60 3.27 held", "Pt -4.17 -2.39 5.60", "Pt -2.72 -3.23 7.82", "Pt -4.16 -0.80 1.00 held", "Pt -2.78 -1.60 3.27 held", "Pt -1.38 -2.42 5.50", "Pt 0.00 -3.23 7.80", "O -5.63 1.46 10.08", "P -5.17 0.12 10.70", "O -3.99 -0.58 10.02", "O -6.43 -0.86 10.78", "C -4.67 0.48 12.39", "C -3.26 1.10 12.47", "C -2.98 1.48 13.91", "F -3.27 0.42 14.74", "F -3.81 2.52 14.29", "C -1.50 1.91 14.20", "F -0.67 0.95 13.71", "F -1.26 3.07 13.51", "C -1.17 2.13 15.72", "F -1.39 0.95 16.37", "F -2.03 3.06 16.22", "C 0.30 2.59 16.04", "F 1.16 1.66 15.55", "F 0.52 3.78 15.41", "C 0.59 2.75 17.58", "F -0.23 3.73 18.08", "F 0.30 1.58 18.20", "C 2.07 3.12 17.93", "F 2.45 4.20 17.19", "F 2.87 2.06 17.62", "C 2.30 3.47 19.45", "F 1.76 4.69 19.71", "F 1.70 2.55 20.25", "C 3.81 3.54 19.87", "F 4.39 2.32 19.83", "F 4.49 4.38 19.05", "F 3.88 4.01 21.13", "H -6.18 -1.83 10.60", "H -4.71 -0.46 12.96", "H -5.43 1.16 12.83", "H -3.18 2.01 11.84", "H -2.51 0.38 12.12"]}, "run_times": ["rev-vdW-DF2 relaxation of a molecule in VASP, with the learned potential PET-MAD-S choosing the steps, 3 runs (37 atoms): 749 to 2,086 s each on 32 vCPUs (AMD EPYC).", "single points of a molecule in VASP, in rev-vdW-DF2, optB88-vdW, BEEF-vdW (37 atoms): 1,159 s on 32 vCPUs (AMD EPYC).", "single points of a molecule in VASP, in r²SCAN+rVV10 (37 atoms): 684 s on 32 vCPUs (AMD EPYC).", "rev-vdW-DF2 relaxation of a molecule in VASP, with the learned potential PET-MAD-S choosing the steps (2 atoms): 160 s on 8 vCPUs (AMD EPYC).", "single points of a molecule in VASP, in rev-vdW-DF2, optB88-vdW, BEEF-vdW (2 atoms): 206 s on 8 vCPUs (AMD EPYC).", "single points of a molecule in VASP, in r²SCAN+rVV10 (2 atoms): 183 s on 8 vCPUs (AMD EPYC).", "search over packings with the learned potential PET-MAD-S and D3, 18 runs (28 to 60 atoms): 154 to 742 s each on 16 vCPUs (AMD EPYC, Intel Xeon).", "rev-vdW-DF2 relaxation in VASP, with the learned potential PET-MAD-S choosing the steps, 9 runs (52 to 60 atoms): 995 to 4,169 s each on 32 vCPUs (AMD EPYC, Intel Xeon).", "rev-vdW-DF2 relaxation in VASP, with the learned potential PET-MAD-S choosing the steps, 7 runs (16 to 24 atoms): 577 to 1,327 s each on 16 vCPUs (AMD EPYC).", "single points in VASP, in rev-vdW-DF2, optB88-vdW, BEEF-vdW, 4 runs (52 to 60 atoms): 1,617 to 3,554 s each on 32 vCPUs (AMD EPYC).", "single points in VASP, in rev-vdW-DF2, optB88-vdW, BEEF-vdW, 4 runs (16 to 24 atoms): 1,531 to 2,641 s each on 16 vCPUs (AMD EPYC).", "single points in VASP, in r²SCAN+rVV10, 6 runs (16 to 60 atoms): 1,917 to 12,451 s each on 32 vCPUs (AMD EPYC, Intel Xeon).", "single points in VASP, in rev-vdW-DF2, with spin, 3 runs (52 to 60 atoms): 696 to 1,601 s each on 32 vCPUs (AMD EPYC, Intel Xeon)."]}